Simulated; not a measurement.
{"series": "Adsorption of CF2 on H-ended (100) faces", "what_changes": "the semiconductor", "about": "These values are gathered from the members' own records, and the series may have further members that aren't given here. A pair of members is compared in the methods that have both. The methods disagree on it if two put it in opposite orders, each by more than any stated margin, and it's otherwise too close to tell if one is within that margin. Signs are counted likewise. A percentage is null where the mean size is within the margin. Agreement between methods doesn't show that they're right.", "quantities": [{"quantity": "adsorption energy, in eV", "methods_and_checks": ["Plane-wave PAW DFT, with one adsorbate in a periodic slab's cell. A learned potential proposed the poses, r²SCAN+rVV10 relaxed the best, and the other functionals took its lowest structure, which they relaxed again on metals and left as it was elsewhere, so another form may be lower in them. Each value is for the lowest structure found in which the adsorbate stays whole, counted from the clean slab and the free adsorbate, and is negative for binding. A member that reacted in every start, or in effect in its lowest structure, is missing. Reactions weren't searched for and no barrier was calculated, so a member with no remark on a lower product may be only metastable too. Members can also differ in their cell, as each one's coverage shows, and unlike surfaces in their slab's thickness and in how fully they're ended."], "members": [{"member": "diamond(100)-(2×1), with one H on each dimer atom", "note": "1.0 per nm²; no bond to the surface; its class is unchecked against measurements", "r²SCAN+rVV10": -0.19, "rev-vdW-DF2": -0.15, "RPBE-D3": -0.12, "HSE06-D3": -0.13, "ωB97M-V": -0.16}, {"member": "Si(100)-(2×1), with one H on each dimer atom", "note": "0.8 per nm²; no bond to the surface; the search also met a lower product of a reaction, at -2.75 eV in r²SCAN+rVV10; its class is unchecked against measurements", "r²SCAN+rVV10": -0.2, "rev-vdW-DF2": -0.16, "RPBE-D3": -0.09, "HSE06-D3": -0.18, "ωB97M-V": -0.22}, {"member": "Si₀.₅Ge₀.₅(100)-(2×1), with one H on each dimer atom", "note": "0.8 per nm²; no bond to the surface; the search also met a lower product of a reaction, at -2.35 eV in r²SCAN+rVV10; its class is unchecked against measurements", "r²SCAN+rVV10": -0.22, "rev-vdW-DF2": -0.17, "RPBE-D3": -0.11, "HSE06-D3": -0.18, "ωB97M-V": -0.21}, {"member": "Ge(100)-(2×1), with one H on each dimer atom", "note": "0.8 per nm²; C bonded to the surface's H at 1.23 Å; the search also met a lower product of a reaction, at -2.70 eV in r²SCAN+rVV10; its class is unchecked against measurements", "r²SCAN+rVV10": -0.35, "rev-vdW-DF2": -0.37, "RPBE-D3": -0.28, "HSE06-D3": -0.13, "ωB97M-V": 0.36}, {"member": "GaAs(100)-(2×2), ending in As dimers with one H each", "note": "0.8 per nm²; C bonded to the surface's Ga at 2.03 Å, with 1 As–Ga bond of the slab opened; the search also met a lower product of a reaction, at -1.99 eV in r²SCAN+rVV10; its class is unchecked against measurements", "r²SCAN+rVV10": -1.4, "rev-vdW-DF2": -1.24, "RPBE-D3": -1.0, "HSE06-D3": -1.26, "ωB97M-V": -1.2}, {"member": "InP(100)-(2×2), ending in P dimers with one H each", "note": "0.7 per nm²; C bonded to the surface's P at 1.88 Å, with 1 In–P bond of the slab opened; the search also met a lower product of a reaction, at -2.28 eV in r²SCAN+rVV10; its class is unchecked against measurements", "r²SCAN+rVV10": -1.58, "rev-vdW-DF2": -1.48, "RPBE-D3": -1.26, "HSE06-D3": -1.47, "ωB97M-V": -1.36}], "agreement": {"margin": 0.05, "all methods": {"on_each_member's_sign": {"agree": 5, "disagree": 1}, "on_each_pair's_order": {"agree": 9, "disagree": 3, "too_close_to_tell": 3}}, "rev-vdW-DF2 against r²SCAN+rVV10": {"on_each_member's_sign": {"agree": 6, "disagree": 0}, "on_each_pair's_order": {"agree": 12, "disagree": 0, "too_close_to_tell": 3}, "mean_difference": 0.0617, "mean_absolute_difference_as_percent_of_the_mean_size": 10.4, "mean_absolute_difference_in_changes_between_members_as_percent_of_their_mean_size": 10.2}, "RPBE-D3 against r²SCAN+rVV10": {"on_each_member's_sign": {"agree": 6, "disagree": 0}, "on_each_pair's_order": {"agree": 12, "disagree": 0, "too_close_to_tell": 3}, "mean_difference": 0.18, "mean_absolute_difference_as_percent_of_the_mean_size": 27.4, "mean_absolute_difference_in_changes_between_members_as_percent_of_their_mean_size": 22.5}, "HSE06-D3 against r²SCAN+rVV10": {"on_each_member's_sign": {"agree": 6, "disagree": 0}, "on_each_pair's_order": {"agree": 9, "disagree": 0, "too_close_to_tell": 6}, "mean_difference": 0.0983, "mean_absolute_difference_as_percent_of_the_mean_size": 15.0, "mean_absolute_difference_in_changes_between_members_as_percent_of_their_mean_size": 12.6}, "ωB97M-V against r²SCAN+rVV10": {"on_each_member's_sign": {"agree": 5, "disagree": 1}, "on_each_pair's_order": {"agree": 9, "disagree": 3, "too_close_to_tell": 3}, "mean_difference": 0.192, "mean_absolute_difference_as_percent_of_the_mean_size": 30.2, "mean_absolute_difference_in_changes_between_members_as_percent_of_their_mean_size": 41.7}}}]}